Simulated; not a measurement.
{"formula": "Sr3SeO6", "space_group": "Cc", "property": "band gap", "method": {"name": "HSE06, without phonons or spin–orbit coupling, but for the values that name the coupling", "program": "dft", "known_error": "In our tests on crystals other than halides to which it gave 4 to 6 eV, HSE06 missed 14 measured band gaps by 0.4 eV on average, nearly always too narrow, and 28 edges of absorption by as much, either way."}, "caution": "The crystal's structure or ground state is in some doubt; see the notes after the results.", "structure": {"cell": {"a": 9.879, "b": 17.402, "c": 9.89, "beta": 108.12}, "sites": [["Sr", "4a", 0, 0.0698, 0], ["Sr", "4a", 0.0479, 0.2434, 0.5323], ["Sr", "4a", 0.0541, 0.3933, 0.0281], ["Sr", "4a", 0.1051, 0.4314, 0.402], ["Sr", "4a", 0.1818, 0.0816, 0.3633], ["Sr", "4a", 0.1906, 0.2227, 0.9355], ["Sr", "4a", 0.2607, 0.0902, 0.7273], ["Sr", "4a", 0.2868, 0.4046, 0.7807], ["Sr", "4a", 0.2916, 0.2664, 0.2978], ["Se", "4a", 0.4002, 0.2534, 0.6451], ["Se", "4a", 0.4029, 0.416, 0.1432], ["Se", "4a", 0.4043, 0.0831, 0.1515], ["O", "4a", 0.0029, 0.1796, 0.2674], ["O", "4a", 0.0043, 0.2397, 0.0287], ["O", "4a", 0.0105, 0.3252, 0.2409], ["O", "4a", 0.0159, 0.087, 0.5285], ["O", "4a", 0.0265, 0.3445, 0.7601], ["O", "4a", 0.0289, 0.1447, 0.7691], ["O", "4a", 0.053, 0.4752, 0.6445], ["O", "4a", 0.2521, 0.1408, 0.1592], ["O", "4a", 0.2739, 0.0131, 0.0503], ["O", "4a", 0.2802, 0.2443, 0.7457], ["O", "4a", 0.2798, 0.4747, 0.012], ["O", "4a", 0.2824, 0.3312, 0.54], ["O", "4a", 0.2906, 0.1816, 0.5211], ["O", "4a", 0.2917, 0.4155, 0.2577], ["O", "4a", 0.3106, 0.3305, 0.0547], ["O", "4a", 0.4039, 0.0318, 0.3152], ["O", "4a", 0.404, 0.1324, 0.988], ["O", "4a", 0.4952, 0.4996, 0.2321]], "relaxed_in": "r²SCAN", "starting_structure": "a guess, made by putting other elements into another crystal's structure, and relaxing or resizing it with learned potentials"}, "values": {"band_gap_eV": 4.44, "gap_type": "direct", "valence_top_at": "Γ", "conduction_bottom_at": "Γ", "least_direct_gap_eV": 4.44, "band_gap_with_spin_orbit_eV": 4.44}, "ground_state": {"method": "r²SCAN", "program": "dft", "energy_above_hull_meV_per_atom": 0, "band_gap_eV": 3.24, "magnetic_order": "none"}, "notes_on_the_results": {"notes": ["Spin–orbit coupling doesn't change the gap in r²SCAN on this structure, and so is taken not to change HSE06's.", "The remaining notes are on the crystal's structure and ground state.", "Learned potentials relaxed some other structures of this formula and put them higher, and DFT didn't calculate them, so one may still be lower."]}, "run_times": {"this_property": ["HSE06 single point with band energies (60 atoms, 8 k-points, bands at 3 k-points): 2.4 min on 32 vCPUs (Intel Xeon).", "r²SCAN+SOC single point with band energies (60 atoms, 18 k-points, with a search for the band edges over many further k-points): 5.4 min on 16 vCPUs (AMD EPYC).", "Together these used 2.7 vCPU-hours.", "Of these, the runs added for a study of the band edges with spin–orbit coupling (methods run: r²SCAN+SOC) used 86 vCPU-minutes.", "A calculation may also rest on runs that weren't added for it."]}}